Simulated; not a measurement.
{"film": "amorphous In–Sn–Zn oxide (In:Sn:Zn = 4:1:1)", "defect": "an oxygen vacancy", "series": "Oxygen vacancies in amorphous In–Sn–Zn oxide (In:Sn:Zn = 4:1:1), from site to site", "method": "Plane-wave PAW DFT in our DFT code, at the one k-point (¼, ¼, ¼) and at the film's own fixed lattice. r²SCAN found the structures, with the middle of a smooth cutoff at 330 eV in the searches and then at 540 eV. HSE06, DD-PBE0 and HISS are single points at those structures, at 510 eV. DD-PBE0 has 1/ε∞ = 0.248 of exact exchange, by the film's calculated ε∞, and HISS is a double range-separated hybrid. An even number of electrons was relaxed without spin, and then tested for a lower magnetic state in r²SCAN, but in the hybrids only at saddles with a narrow gap. \"HSE06, relaxed\" is no single point, but has each structure converged again in HSE06. At each charge DFT relaxed starting structures about the site, and for a full shell that stayed there a learned potential proposed more. The lowest form at the site was taken, which needn't be the lowest in the cell. Where hops were searched, it then settled, step by step, into any lower minimum that it reaches with its electrons kept, either over less than 0.2 eV or, if that minimum is no hop away, by a way no higher than its lowest hop. Values are for the settled form unless they say otherwise. A vacancy lies at that O site of the perfect film which is left over when all O are matched to those by the least movement, so it can move while trapped electrons stay on some of the same metals. An ionised one often settles at another site, and its main level then includes that move. Annealing, which wasn't done, would let an ionised one find lower sites and the glass close up further about it, and so raise its levels. Where no other start held two electrons, some moved metals or an O by 1 to 3 Å to make room for them, and how fast such a form arises is unknown. A hop moves an O or H by over 1.5 Å to another site, or changes what an H is bonded to. It keeps any trapped electrons at every minimum and saddle on its way, and in r²SCAN has a barrier back of at least 0.15 eV. Its barrier is r²SCAN's highest saddle over the start, with no zero-point energy or correction for images. Where it has several, those within 0.1 eV of that one were tested too, and some lower ones, as where its prefactor is large. Its rate adds the waiting time over any of them that lengthens the wait by a quarter or more in some method. An untested one may still be the slowest. A rate is along that one way, and counts no time in any minimum but the start. A hop's end may fall further. A single hop may be undone, so these aren't the activation energies of diffusion. Climbing-image nudged elastic bands (NEBs) ran towards the likeliest neighbouring minima. A saddle was sought at each hump, and any that converged was relaxed down both sides, until saddles, or NEBs with no hump, joined the two ends, or a few rounds had run. The lowest hops found are given, with each sort of end in turn. Rates are from harmonic transition-state theory with quantum modes and no thermal expansion, times Skodje and Truhlar's tunnelling factor for a parabolic barrier. A prefactor is one saddle's rate divided by exp(−barrier/kT), so it includes the zero-point energy, which the barrier leaves out. Every method's rate has r²SCAN's prefactor, in which any other mode within 15 cm⁻¹ of zero counts as 15. The modes are the whole cell's, at the lower cutoff. Structures and charges are r²SCAN's. A metal counts as bonded to O and to H within 2.65 and 2.45 Å for In, 2.6 and 2.35 Å for Sn and 2.5 and 2.25 Å for Zn. A bond to O is broken or made if it passes that by 0.15 Å on both sides. Coordinates are in Å from the O, the vacant site, the H or the middle of two H.", "film's_making": "The film is modelled by 6 cubic and periodic cells of 150 atoms, with no surface and no hydrogen of their own. They're fully oxidised (In at +3, Sn at +4, Zn at +2), so no cation dopes them, and they have no carriers. A learned potential cooled each from a melt, at 30 K/ps from 1,900 to 700 K, at no pressure. Its cations began mixed at random, and cells so small can't show whether they would separate. r²SCAN relaxed the cells to zero pressure, though a cube keeps a shear stress, mostly of 1 to 2 GPa, and aged them: it put a vacancy (neutral, and +2) or a proton at each O, or a hydride beside each metal atom, relaxed, undid that and relaxed again, and kept forms that were over 0.04 eV lower with no O–O or metal–metal bond. A wider search can still find lower ones. A sputtered or ALD film isn't made so, and its structure may differ.", "known_errors": "A random sample of defects was repeated, across some tens of amorphous oxides of In or Sn with various other cations. At the same structures, 55 r²SCAN barriers differed in VASP by 0.04 eV (root mean square; 5% of their mean). Against the RPA at the same structures, 227 barriers differed by 14% of their mean in r²SCAN, 8% in HSE06, 7% in DD-PBE0 and 18% in HISS (root mean squares). On average r²SCAN's were 7% lower, and HISS's 7% higher. The following tests are of the same methods in amorphous In–Ga–Zn oxides, and not in this film. At 34 sites r²SCAN's search was repeated with twice the effort and another seed. Of their 50 lowest barriers, 37 stayed within 0.05 eV. The rest moved by a median of 24%, and three several-fold, mostly as the defect began in another form. At the full cutoff and with opposite finite differences, 12 hops' r²SCAN prefactors moved by 0.08 of a decade (root mean square; 20%), but the harmonic approximation itself wasn't tested. Converged again in cells eight times as large, in r²SCAN at the lower cutoff, 61 barriers moved by 0.10 eV (root mean square; 12% of their mean), and most where the defect rearranges the film widely. Nine more had saddles whose filled level lay over r²SCAN's conduction edge or within 0.3 eV of it, and at least four of those ionised. Even with their electrons kept at the defect, the nine fell by 25% on average (17% in HSE06 at those structures), and two by over 75%. ", "lab_check": "Nothing that this method gives for defects in this film has been checked against measurements. Against six measured amorphous oxides with Sn or Mg, HSE06's gaps were on average 31% too narrow, and HISS's and DD-PBE0's 12 and 15% off (root mean squares). What follows is of the same method in oxides of In, Ga and Zn alone. We found no measured barrier or rate that is known to be this defect's, so these values are unchecked. Models of films' anneals and transistors' drift that were built on like calculations have missed their tests against measurements.", "cell": {"atoms": "In40 Sn10 Zn10 O90", "side_Å": 12.62, "film's_density_g/cm³": 6.72}, "site": "cell 5, site 98 (In2Sn2), an O that was chosen at random, apart from its cell's others", "charges": [{"charge": "+2", "start": {"vacant_O_site_in_the_perfect_film,_which_isn't_the_chosen_one": {"its_metals_(and_how_many_O_each_has)": "Zn at 1.93 Å (4 O), Sn at 2.08 Å (6 O), In at 2.09 Å (6 O)", "Bader_charge_e": -1.29, "electron's_potential_energy_over_the_mean_at_O_eV": 0.55}}, "search": "18 relaxations at neighbouring places, 58 NEBs and 69 saddles", "hops": [{"hop": "the vacancy moves", "saddles_on_the_way": 5, "at_the_highest": "a rearrangement on the way", "film's_change": {"furthest_move": "O by 2.62 Å", "move_over_0.5_Å": "4 O and 1 Zn", "bonds_broken": "4 In–O, 1 Sn–O and 2 Zn–O", "bonds_made": "3 In–O and 2 Zn–O"}, "saddle": {"its_unstable_mode_moves_most": "Zn", "moving_O's_metals": "Sn at 1.96 Å (5 O), Zn at 2.25 Å (4 O), In at 2.38 Å (6 O), In at 2.42 Å (6 O)", "atoms_within_3.5_Å_of_the_moving_O_xyz": "O 0.00 0.00 0.00; Sn -1.55 -0.12 -1.18; Zn 0.19 0.89 2.06; In -0.44 -1.82 1.47; In 1.97 -1.34 -0.43; O 1.32 -0.65 2.04; O -2.26 -1.52 0.16; O 2.22 0.15 -1.89; O -1.09 1.42 -2.40; O 0.79 -2.89 0.16; O -1.61 -0.46 2.69; In 0.88 1.27 -2.95; O -1.70 -1.53 -2.58", "imaginary_wavenumber_cm⁻¹": 63}, "end": {"metals_about_the_emptied_site": "In2Sn"}, "end_over_the_start_eV": {"r²SCAN": -0.34, "HSE06": -0.32, "DD-PBE0": -0.32, "HISS": -0.23, "HSE06, relaxed": -0.33}, "barrier_eV": {"r²SCAN": 0.63, "HSE06": 0.69, "DD-PBE0": 0.69, "HISS": 0.86, "HSE06, relaxed": 0.68}, "barrier's_range_across_methods": {"eV": 0.23, "percent_of_their_mean": 33}, "zero-point_change_eV": -0.07, "other_saddles_that_slow_it": [{"over_r²SCAN's_highest_eV": {"r²SCAN": -0.02, "HSE06": -0.09, "DD-PBE0": -0.08, "HISS": -0.13}, "imaginary_wavenumber_cm⁻¹": 41, "zero-point_change_eV": -0.05, "prefactor_THz": {"100 °C": 230.0, "250 °C": 210.0, "400 °C": 200.0}}], "rates": {"100 °C": {"prefactor_THz": 550.0, "log10_of_the_rate_per_second": {"r²SCAN": 5.9, "HSE06": 5.4, "DD-PBE0": 5.4, "HISS": 3.1, "HSE06, relaxed": 5.5}, "range_in_decades": 2.8}, "250 °C": {"prefactor_THz": 450.0, "log10_of_the_rate_per_second": {"r²SCAN": 8.2, "HSE06": 7.9, "DD-PBE0": 7.9, "HISS": 6.3, "HSE06, relaxed": 8.0}, "range_in_decades": 1.9}, "400 °C": {"prefactor_THz": 410.0, "log10_of_the_rate_per_second": {"r²SCAN": 9.5, "HSE06": 9.3, "DD-PBE0": 9.3, "HISS": 8.1, "HSE06, relaxed": 9.4}, "range_in_decades": 1.4}}, "notes": ["Its rates count the other saddle given too, while the barrier and the prefactor beside them are those of r²SCAN's highest alone. A height over it is from single points at both saddles, as the search left them, with spin tested only at a narrow gap. Relaxed HSE06 takes HSE06's."]}, {"hop": "the vacancy moves", "saddles_on_the_way": 2, "film's_change": {"furthest_move": "O by 2.33 Å", "move_over_0.5_Å": "3 O, 1 Zn and 1 In", "bonds_broken": "1 In–O, 1 Sn–O and 2 Zn–O", "bonds_made": "2 In–O and 2 Zn–O"}, "saddle": {"its_unstable_mode_moves_most": "O", "moving_O's_metals": "Sn at 1.94 Å (5 O), In at 2.08 Å (5 O)", "atoms_within_3.5_Å_of_the_moving_O_xyz": "O 0.00 0.00 0.00; Sn -0.10 0.51 1.87; In 0.45 -1.92 -0.64; Zn -2.41 0.73 -0.24; In 1.03 2.36 -0.76; O -0.48 1.75 -2.06; O -2.06 0.66 1.71; O -0.39 -1.16 -2.48; O 0.21 2.53 1.38; O 2.40 -1.96 0.00; O 1.83 0.66 2.44; O 2.19 0.53 -2.34; In 3.19 -0.16 0.81; O -0.30 -3.18 0.98; Sn 0.42 0.51 -3.37; O 2.83 1.97 0.30; O -0.20 -0.90 3.34", "imaginary_wavenumber_cm⁻¹": 112}, "end": {"metals_about_the_emptied_site": "In3Zn"}, "end_over_the_start_eV": {"r²SCAN": 0.74, "HSE06": 0.74, "DD-PBE0": 0.74, "HISS": 0.85, "HSE06, relaxed": 0.72}, "barrier_eV": {"r²SCAN": 1.1, "HSE06": 1.03, "DD-PBE0": 1.03, "HISS": 1.12, "HSE06, relaxed": 1.02}, "barrier's_range_across_methods": {"eV": 0.1, "percent_of_their_mean": 10}, "zero-point_change_eV": -0.03, "rates": {"100 °C": {"prefactor_THz": 160.0, "log10_of_the_rate_per_second": {"r²SCAN": -0.6, "HSE06": 0.4, "DD-PBE0": 0.2, "HISS": -0.9, "HSE06, relaxed": 0.5}, "range_in_decades": 1.4}, "250 °C": {"prefactor_THz": 160.0, "log10_of_the_rate_per_second": {"r²SCAN": 3.6, "HSE06": 4.3, "DD-PBE0": 4.2, "HISS": 3.4, "HSE06, relaxed": 4.4}, "range_in_decades": 1.0}, "400 °C": {"prefactor_THz": 160.0, "log10_of_the_rate_per_second": {"r²SCAN": 6.0, "HSE06": 6.5, "DD-PBE0": 6.5, "HISS": 5.8, "HSE06, relaxed": 6.6}, "range_in_decades": 0.8}}}, {"hop": "the vacancy moves", "saddles_on_the_way": 3, "film's_change": {"furthest_move": "O by 2.02 Å", "move_over_0.5_Å": "4 O, 1 Zn and 1 In", "bonds_broken": "4 In–O, 1 Sn–O and 1 Zn–O", "bonds_made": "5 In–O and 1 Zn–O"}, "saddle": {"its_unstable_mode_moves_most": "O", "moving_O's_metals": "Zn at 1.88 Å (4 O), In at 2.15 Å (6 O)", "atoms_within_3.5_Å_of_the_moving_O_xyz": "O 0.00 0.00 0.00; Zn 0.69 -1.68 0.51; In 0.55 2.04 -0.39; In -2.21 0.15 -1.64; O -1.59 2.05 -1.01; Zn -2.29 -0.75 1.59; O -2.93 -1.25 -0.20; O 2.17 2.30 0.91; O -0.79 -3.15 0.63; O -0.73 2.91 1.46; In 2.90 0.53 1.59", "imaginary_wavenumber_cm⁻¹": 98}, "end": {"metals_about_the_emptied_site": "In3Zn"}, "end_over_the_start_eV": {"r²SCAN": 1.05, "HSE06": 1.1, "DD-PBE0": 1.1, "HISS": 1.26, "HSE06, relaxed": 1.08}, "barrier_eV": {"r²SCAN": 1.21, "HSE06": 1.32, "DD-PBE0": 1.33, "HISS": 1.55, "HSE06, relaxed": 1.31}, "barrier's_range_across_methods": {"eV": 0.34, "percent_of_their_mean": 25}, "zero-point_change_eV": -0.08, "rates": {"100 °C": {"prefactor_THz": 1400.0, "log10_of_the_rate_per_second": {"r²SCAN": -1.1, "HSE06": -2.7, "DD-PBE0": -2.8, "HISS": -5.7, "HSE06, relaxed": -2.5}, "range_in_decades": 4.6}, "250 °C": {"prefactor_THz": 1200.0, "log10_of_the_rate_per_second": {"r²SCAN": 3.4, "HSE06": 2.3, "DD-PBE0": 2.3, "HISS": 0.2, "HSE06, relaxed": 2.5}, "range_in_decades": 3.3}, "400 °C": {"prefactor_THz": 1100.0, "log10_of_the_rate_per_second": {"r²SCAN": 6.0, "HSE06": 5.1, "DD-PBE0": 5.1, "HISS": 3.4, "HSE06, relaxed": 5.2}, "range_in_decades": 2.5}}, "notes": ["Its prefactor is unusually large, as the modes are much softer at the saddle. The harmonic rate may be too high, or another of its saddles may limit it."]}]}, {"charge": "0", "start": {"vacant_O_site_in_the_perfect_film": {"its_metals_(and_how_many_O_each_has)": "Sn at 2.02 Å (6 O), Sn at 2.10 Å (6 O), In at 2.29 Å (6 O), In at 2.32 Å (6 O)", "Bader_charge_e": -1.34, "electron's_potential_energy_over_the_mean_at_O_eV": -0.29}, "trapped_electrons": {"of_the_highest_filled_level": "Sn with 5 O has 20% (and gains 0.83 e), Sn with 5 O has 6% (and gains 0.27 e)", "closest_of_those_metals": "Sn–Sn at 3.49 Å, against 3.78 in the perfect film"}}, "search": "13 relaxations at neighbouring places, 6 NEBs and 9 saddles", "ionising": "It can give electrons to the conduction band. In r²SCAN the lowest such way found has its top 0.29 eV over the start. That is only an upper bound, and has no rate, since the band lies well over its true edge at this k-point.", "hops": "None with a converged saddle and its electrons trapped all the way was found within about 3.5 eV, which doesn't show that there is none.", "notes": ["The search went on past any minimum in which its electrons stayed on the same two metals, or in the same lone pair of a Sn, Sb or Ge, and counted that as its own site."]}], "note_on_the_runs": "A run of rough relaxations has up to four, with the time of all and the steps of the longest.", "run_times": ["rough r²SCAN relaxations of a search, in our DFT code, 10 runs (149 atoms): 239 to 1,027 s each on 4 vCPUs (AMD EPYC, Intel Xeon).", "rough r²SCAN bands, with their saddles and descents, in our DFT code, 64 runs (149 atoms): 193 to 4,862 s each on 4 vCPUs (AMD EPYC, AMD EPYC 9755, Intel Xeon).", "r²SCAN saddle search and single point, in our DFT code, 4 runs (149 atoms): 219 to 613 s each on 8 vCPUs (AMD EPYC, Intel Xeon).", "single points in HSE06, DD-PBE0, HISS, with the search for lower states, in our DFT code, 6 runs (149 atoms): 38 to 59 s each on one H100.", "HSE06 saddle search and single point, in our DFT code, 3 runs (149 atoms): 31 to 38 s each on one H100.", "r²SCAN relaxation and single point, in our DFT code, 3 runs (149 atoms): 150 to 181 s each on 8 vCPUs (AMD EPYC, Intel Xeon).", "HSE06 relaxation and single point, in our DFT code, 3 runs (149 atoms): 20 to 22 s each on one H100.", "the whole cell's rough r²SCAN force constants, by finite differences, in our DFT code, 6 runs (149 atoms): 141 to 191 s each on one H100.", "single points in r²SCAN, HSE06, DD-PBE0, HISS, with the search for lower states, in our DFT code, 4 runs (149 atoms): 37 to 59 s each on one H100."]}